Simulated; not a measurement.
{"formula": "CaZrSe3", "space_group": "P6_3/mmc", "property": "plasma frequency and Fermi velocity", "method": {"name": "r²SCAN+rVV10", "program": "The DFT code and BoltzTraP2 26.3.1", "known_error": "In our tests on 28 metals, its plasma frequencies missed the measured ones by 13% in the median and were mostly too high, most of all in the magnets Fe and FeSn, at 1.7 and 2.6 times the measured."}, "notes": ["BoltzTraP2 interpolated the bands from 2793 irreducible k-points. The sums over the Fermi surface are at 300 K, without spin–orbit coupling. The plasma frequency is Drude's, unscreened. All electrons are taken to have one mean free path λ, which isn't calculated. Correlations that make electrons heavier are left out."], "caution": "Some of these results are doubtful; see the notes after them.", "values": {"plasma_frequency_eV": 0.72, "rms_fermi_velocity_1e5_m_per_s": 2.54, "resistivity_times_mean_free_path_1e-16_ohm_m2": 257, "lowest_plasma_frequency_eV": 0.71, "highest_plasma_frequency_eV": 0.73, "resistivity_times_mean_free_path_along_best_axis_1e-16_ohm_m2": 251, "resistivity_times_mean_free_path_along_worst_axis_1e-16_ohm_m2": 272}, "structure": {"cell": {"a": 6.955, "c": 6.34}, "sites": [["Ca", "2c", "1/3", "2/3", 0.25], ["Zr", "2a", 0, 0, 0], ["Se", "6h", 0.8226, 0.6452, 0.25]], "relaxed_in": "r²SCAN+rVV10", "starting_structure": "a guess, made by putting other elements into a known structure and scaling its cell"}, "ground_state": {"method": "r²SCAN+rVV10", "program": "dft", "energy_above_hull_meV_per_atom": 367, "magnetic_order": "none"}, "notes_on_the_results": {"notes": ["The plasma frequency is 0.73 eV in the ab plane and 0.71 along c, with a root mean square of 0.72. On their own k-mesh, these sums have 0.083 states per eV and atom at the Fermi level.", "The resistivity times λ is 251 × 10⁻¹⁶ Ω m² in the ab plane and 272 along c, with a harmonic mean of 257.", "In this method it has few carriers, whose number rests on a slight overlap of the bands, so these figures are only rough.", "The remaining notes are on the crystal's structure and ground state.", "The ground state's bands, in r²SCAN+rVV10, touch or overlap only slightly, and that functional can close a real gap."]}, "run_times": {"this_property": ["r²SCAN+rVV10 single point with band energies, 12 runs (10 atoms, 6×6×6 k-mesh): from 12 s (bands at 320 k-points) to 74 s (bands at 1,397 k-points) on 16 vCPUs (AMD EPYC), summing to 5.1 min.", "BoltzTraP2, band interpolation and Boltzmann transport, 6 runs (10 atoms, 7 bands): from 2 s (40 irreducible k-points) to 64 s (2,793 irreducible k-points) on 4 vCPUs (Intel Xeon), summing to 90 s.", "Together these used 88 vCPU-minutes."]}}